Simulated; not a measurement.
{"formula": "Y6Mg23Ga", "space_group": "Fm-3m", "property": "orbital make-up of the electronic states", "method": {"name": "r²SCAN, with Löwdin's projections of the states", "program": "our DFT code", "known_error": "In our tests on 61 crystals, our DFT code and VASP agreed within 0.05 eV on a centre and 1 point on a share nine times in ten, but another choice of orbitals often changes a share by 10 to 60% of itself, and typically moves a centre by 0.1 eV, or by 0.3 for an early metal's d and 0.7 for a metal's p."}, "notes": ["Our DFT code projects the states on free atoms' orbitals, made orthogonal by Löwdin's method, and our own script averages over energy, so counts and shares are approximate.", "A shell's centre is the mean energy of the middle 80% of its filled states, over all its element's atoms, and its marks are the means around their 10% and 90% points. Its count includes its share of the bonds, so a formally empty shell has one too.", "Energies are from the Fermi level, and states are counted down to −17 eV. A shell may have gaps between its marks, so its centre is a mean and needn't be a level. Weight in a distant band can pull a mark far out, and the centre too.", "Densities of states are of both spins, and are converged to about 5%, except beside narrow peaks and in dips. Those at the Fermi level are averaged over about 0.1 eV, so beside a steep edge they take in its tail.", "The d shell of Y is wide enough to take in part of the neighbours' states, so its weight in the filled states and at the Fermi level can be too high."], "caution": "Some of these results are doubtful; see the notes after them.", "values": {"filled_shells": {"Y 4d": {"electrons_per_atom": 2.5, "centre_eV": -1.16, "lower_mark_eV": -3.4, "upper_mark_eV": -0.2}, "Ga 4s": {"electrons_per_atom": 1.3, "centre_eV": -5.9, "lower_mark_eV": -6.6, "upper_mark_eV": -3.4}, "Ga 4p": {"electrons_per_atom": 2.8, "centre_eV": -1.35, "lower_mark_eV": -2.9, "upper_mark_eV": -0.4}}, "states_at_the_fermi_level_per_eV_per_atom": 0.48, "mean_states_per_eV_per_atom_in_ranges_from_the_fermi_level": {"−1.5 to 0 eV": 0.58, "−0.3 to 0 eV": 0.62, "0 to 0.3 eV": 0.53, "0 to 1.5 eV": 0.51}, "shares_at_the_fermi_level_percent": {"Y 4d": 45, "Ga 4p": 2, "the rest": 52}, "states_at_the_fermi_level_per_eV_per_atom_of_its_element": {"Y 4d": 1.1, "Ga 4s": 0.011, "Ga 4p": 0.31}}, "structure": {"cell": {"a": 14.318}, "sites": [["Y", "24e", 0.298, 0, 0], ["Mg", "4a", 0, 0, 0], ["Mg", "24d", 0, 0.25, 0.25], ["Mg", "32f", 0.1215, 0.1215, 0.1215], ["Mg", "32f", 0.3319, 0.3319, 0.3319], ["Ga", "4b", 0.5, 0.5, 0.5]], "relaxed_in": "r²SCAN", "starting_structure": "a guess, made by putting other elements into another crystal's structure, and relaxing or resizing it with learned potentials"}, "ground_state": {"method": "r²SCAN", "program": "our DFT code", "energy_above_hull_meV_per_atom": 0, "magnetic_order": "none"}, "notes_on_the_results": {"notes": ["Within 1.5 eV of the Fermi level the density of states, per eV and atom and averaged over about 0.1 eV, is highest (0.73) at −0.55 eV. Within 1.5 eV of the Fermi level it is lowest (0.38) at +0.70 eV.", "The rest of the states lies in shells that aren't named, such as most elements' outer s, or in no orbital, as between the atoms. At the Fermi level it is so large that the named shells are a poor description. Most metals' empty p shells aren't projected on, so their neighbours' counts and shares take in part of that weight."]}, "run_times": {"this_property": ["Our DFT code, r²SCAN single point with density of states (30 atoms, 5×5×5 k-mesh, 8×8×8 k-mesh for the density of states): 62 s on 16 vCPUs (Intel Xeon)."]}}